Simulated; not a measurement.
{"formula": "EuGdSe2", "space_group": "R-3m", "property": "magnetic ground state among collinear orders", "method": {"name": "r²SCAN+rVV10", "program": "dft", "known_error": "On compounds whose moments are Eu's in our tests, it told rightly whether a magnet has a net moment or is an antiferromagnet in 40 of 65, gave a net moment to 25 of the 51 antiferromagnets, and gave moments to all 6 that have no magnetic order. Its competing phases and elements may have used any of our builds. Put on one zero, their energies agreed within 0.13 meV per atom in nine of ten, but about one magnetic run in fifty ended in another state."}, "notes": ["The moments are spins alone, and a site's is that within a sphere whose radius is about 0.4 of its atom's shortest bond.", "r²SCAN puts Eu's filled 4f levels too high, which narrows the gap of a compound of divalent Eu or closes it, and its volume can be 5% too small."], "caution": "Some of these results are doubtful; see the notes after them.", "structure": {"cell": {"a": 4.159, "c": 20.696}, "sites": [["Eu", "3a", 0, 0, 0], ["Gd", "3b", 0, 0, 0.5], ["Se", "6c", 0, 0, 0.2467]], "relaxed_in": "r²SCAN+rVV10", "starting_structure": "a guess, made by putting other elements into another crystal's structure, and relaxing or resizing it with learned potentials"}, "values": {"magnetic_order": "ferrimagnetic", "kind_of_order_is_decided_in_this_method": false, "net_moment_μB_per_formula_unit": 0.18, "magnetisation_T": 0.02, "site_moments_μB": {"Eu": -6.81, "Gd": 7.05}, "spin_polarisation_at_fermi_level_percent": -11, "list_of_orders": [{"order": "spins opposed in 2/3 of the Eu–Eu pairs at 4.17 Å, 2/3 of the Gd–Gd pairs at 4.17 Å, 1/3 of the Eu–Gd pairs at 4.19 Å and all at 5.92 Å", "energy_meV_per_magnetic_atom": -14.6}, {"order": "the ground state's order (spins opposed in none of the Eu–Eu pairs at 4.17 Å, none of the Gd–Gd pairs at 4.17 Å, all of the Eu–Gd pairs at 4.19 Å and all at 5.92 Å)", "energy_meV_per_magnetic_atom": -13.3}, {"order": "spins opposed in none of the Eu–Eu pairs at 4.17 Å, 2/3 of the Gd–Gd pairs at 4.17 Å, half of the Eu–Gd pairs at 4.19 Å and half at 5.92 Å", "energy_meV_per_magnetic_atom": -11.2}, {"order": "parallel spins", "energy_meV_per_magnetic_atom": 0}]}, "ground_state": {"method": "r²SCAN+rVV10", "program": "dft", "energy_above_hull_meV_per_atom": 1}, "notes_on_the_results": {"notes": ["By their coarse meshes of k-points, the list's energies can be several meV off.", "The polarisation is averaged over about 0.1 eV, and is negative since it favours the minority spin.", "The magnetic order is undecided, since the lowest states are too close to rank with confidence. One of them has a net moment of 7.0 μB per formula unit, and the values are for another. Spins are parallel out to 4.16 Å, and opposed in all of the Eu–Gd pairs at 4.20 Å and in all at 5.91 Å. The pairs that Se bridges at over 140° are Eu–Se–Gd at 5.91 Å (178°), all opposed.", "This is the lowest state found from ten collinear starts. The list's distances and energies, per Eu or Gd atom, are from rougher runs with fewer k-points, on the structure relaxed from parallel spins. With the two compared states relaxed and with the full k-points, this state lies 16.3 meV per Eu or Gd atom below parallel spins. The list leaves out further states, from −10.2 up.", "r²SCAN+rVV10 can choose the wrong magnetic order in a metal."]}}